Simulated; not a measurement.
{"series": "The ideal strength of B2 crystals in biaxial tension in (1 0 0)", "what_changes": "the crystal", "about": "These values are gathered from the members' own records, and the series may have further members that aren't given here. A pair of members is compared in the methods that have both. The methods disagree on it if two put it in opposite orders, each by more than any stated margin, and it's otherwise too close to tell if one is within that margin. Signs are counted likewise. A percentage is null where the mean size is within the margin. Agreement between methods doesn't show that they're right.", "quantities": [{"quantity": "the peak stress, in GPa", "methods_and_checks": ["The ideal strength is the first peak of the true stress against the engineering strain, along a path that keeps the cell's periodicity and the symmetry that the load leaves. It is an upper bound for a crystal with no defects, and real ones usually fail far below it. Each functional followed its own path in VASP 6.6.1 (a patched build). Values of this sort haven't been checked against measurements."], "members": [{"member": "B2 CoAl", "note": "In r²SCAN the path becomes unstable at about 5.8% strain and 18.8 GPa, which is 52% of its highest stress, by a long elastic wave that runs along about (0.7, -0.7, 0) in x, y and z and moves the atoms along (0.7, 0.7, 0). Beyond that the crystal would leave this path. It may fail there, or turn into a less symmetric form that carries more, which wasn't followed. At the highest stress, r²SCAN has a state with moments of up to 1.54 μB that is 127.9 meV an atom lower. On the same structure its stress is about 27.2 GPa, against 35.8 without spin. That order isn't included.", "r2SCAN": 35.8, "PBEsol": 32.8, "RPBE": 28.3}, {"member": "B2 NiAl", "note": "In r²SCAN the path becomes unstable at about 7.6% strain and 14.9 GPa, which is 48% of its highest stress, by a soft phonon at q = (0, 0.5, 0.5). Beyond that the crystal would leave this path. It may fail there, or turn into a less symmetric form that carries more, which wasn't followed.", "r2SCAN": 30.8, "PBEsol": 29.7, "RPBE": 25.1}, {"member": "B2 RuAl", "note": "In r²SCAN the path becomes unstable at about 11.3% strain and 29.1 GPa, which is 87% of its highest stress, by a soft phonon at q = (0.5, 0, 0.5). Beyond that the crystal would leave this path. It may fail there, or turn into a less symmetric form that carries more, which wasn't followed. At the highest stress, r²SCAN has a state with moments of up to 0.86 μB that is 23.5 meV an atom lower. On the same structure its stress is about 31.1 GPa, against 33.4 without spin.", "r2SCAN": 33.4, "PBEsol": 31.9, "RPBE": 28.4}, {"member": "B2 RuSi", "note": "In r²SCAN the path becomes unstable at about 6.8% strain and 31.1 GPa, which is 72% of its highest stress, by a soft phonon at q = (0.5, 0, 0). Beyond that the crystal would leave this path. It may fail there, or turn into a less symmetric form that carries more, which wasn't followed.", "r2SCAN": 43.1, "PBEsol": 41.6, "RPBE": 36.9}], "agreement": {"margin": 0.2, "all methods": {"on_each_member's_sign": {"agree": 4, "disagree": 0}, "on_each_pair's_order": {"agree": 5, "disagree": 0, "too_close_to_tell": 1}}, "PBEsol against r2SCAN": {"on_each_member's_sign": {"agree": 4, "disagree": 0}, "on_each_pair's_order": {"agree": 6, "disagree": 0}, "mean_difference": -1.78, "mean_absolute_difference_as_percent_of_the_mean_size": 5.0, "mean_absolute_difference_in_changes_between_members_as_percent_of_their_mean_size": 14.5}, "RPBE against r2SCAN": {"on_each_member's_sign": {"agree": 4, "disagree": 0}, "on_each_pair's_order": {"agree": 5, "disagree": 0, "too_close_to_tell": 1}, "mean_difference": -6.1, "mean_absolute_difference_as_percent_of_the_mean_size": 17.1, "mean_absolute_difference_in_changes_between_members_as_percent_of_their_mean_size": 20.4}}}, {"quantity": "the strain at the peak, in per cent", "methods_and_checks": ["The ideal strength is the first peak of the true stress against the engineering strain, along a path that keeps the cell's periodicity and the symmetry that the load leaves. It is an upper bound for a crystal with no defects, and real ones usually fail far below it. Each functional followed its own path in VASP 6.6.1 (a patched build). Values of this sort haven't been checked against measurements."], "members": [{"member": "B2 CoAl", "note": "In r²SCAN the path becomes unstable at about 5.8% strain and 18.8 GPa, which is 52% of its highest stress, by a long elastic wave that runs along about (0.7, -0.7, 0) in x, y and z and moves the atoms along (0.7, 0.7, 0). Beyond that the crystal would leave this path. It may fail there, or turn into a less symmetric form that carries more, which wasn't followed. At the highest stress, r²SCAN has a state with moments of up to 1.54 μB that is 127.9 meV an atom lower. On the same structure its stress is about 27.2 GPa, against 35.8 without spin. That order isn't included.", "r2SCAN": 20.0, "PBEsol": 24.0, "RPBE": 22.0}, {"member": "B2 NiAl", "note": "In r²SCAN the path becomes unstable at about 7.6% strain and 14.9 GPa, which is 48% of its highest stress, by a soft phonon at q = (0, 0.5, 0.5). Beyond that the crystal would leave this path. It may fail there, or turn into a less symmetric form that carries more, which wasn't followed.", "r2SCAN": 24.0, "PBEsol": 24.0, "RPBE": 24.0}, {"member": "B2 RuAl", "note": "In r²SCAN the path becomes unstable at about 11.3% strain and 29.1 GPa, which is 87% of its highest stress, by a soft phonon at q = (0.5, 0, 0.5). Beyond that the crystal would leave this path. It may fail there, or turn into a less symmetric form that carries more, which wasn't followed. At the highest stress, r²SCAN has a state with moments of up to 0.86 μB that is 23.5 meV an atom lower. On the same structure its stress is about 31.1 GPa, against 33.4 without spin.", "r2SCAN": 16.0, "PBEsol": 16.0, "RPBE": 16.0}, {"member": "B2 RuSi", "note": "In r²SCAN the path becomes unstable at about 6.8% strain and 31.1 GPa, which is 72% of its highest stress, by a soft phonon at q = (0.5, 0, 0). Beyond that the crystal would leave this path. It may fail there, or turn into a less symmetric form that carries more, which wasn't followed.", "r2SCAN": 14.0, "PBEsol": 14.0, "RPBE": 14.0}], "agreement": {"margin": 2.0, "all methods": {"on_each_member's_sign": {"agree": 4, "disagree": 0}, "on_each_pair's_order": {"agree": 4, "disagree": 0, "too_close_to_tell": 2}}, "PBEsol against r2SCAN": {"on_each_member's_sign": {"agree": 4, "disagree": 0}, "on_each_pair's_order": {"agree": 4, "disagree": 0, "too_close_to_tell": 2}, "mean_difference": 1.0, "mean_absolute_difference_as_percent_of_the_mean_size": 5.4, "mean_absolute_difference_in_changes_between_members_as_percent_of_their_mean_size": 35.3}, "RPBE against r2SCAN": {"on_each_member's_sign": {"agree": 4, "disagree": 0}, "on_each_pair's_order": {"agree": 4, "disagree": 0, "too_close_to_tell": 2}, "mean_difference": 0.5, "mean_absolute_difference_as_percent_of_the_mean_size": 2.7, "mean_absolute_difference_in_changes_between_members_as_percent_of_their_mean_size": 17.6}}}]}